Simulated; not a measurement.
{"material": "P6₃/mmc Lu(10-11) on Fm-3m BaSe(100)", "family": "metals on semiconductors and insulators", "design": {"substrate": "BaSe", "film": "Lu", "fit": 1}, "method": "One abrupt interface between two stoichiometric slabs in vacuum, at 0 K, with the film strained to the substrate. Indices are on the axes of each space group's standard setting. Each crystal was relaxed beforehand in r²SCAN+rVV10 in VASP. The learned potential PET-MAD ranked its faces and endings, and with D3 chose the arrangement, and but for magnetic metals and some other magnets set the film's thinning and inner displacements and each slab's far face, which DFT holds as they are. r²SCAN+rVV10 in our DFT code (PAW, 480 eV, dipole correction) relaxed up to 6 Å on each side of the interface, and the same atoms of each slab alone, for up to three pairs of endings. The values are those of the pair with the highest work of separation less the cost of its two cuts, which is the potential's less what the bare slabs gain in DFT. Band edges are those of the unstrained bulk crystals in HSE06, plus any spin–orbit shift from r²SCAN in VASP, lined up by the atoms' potentials in each slab's middle, and followed to the interface along any field there.", "check_against_measurements": {"summary": "The barriers were compared with published measurements on 249 pairs, whatever face was measured and with a pair's two barriers related by its measured gap, and were 0.45 eV off for electrons and 0.53 for holes (root mean square), with the largest misses on wide gaps. Their differences between two substrates under one metal beat predicting none, though for electrons only narrowly without the gaps of over 5 eV, but those between two metals on one substrate didn't: they were 0.44 eV off against 0.38, though 70% of those measured at 0.2 eV or more had the right sign. The works were compared with those of 62 pairs, mostly from liquid drops on ceramics or glass and then raised by 28% (the median by which the solid metals' calculated surface energies exceed their liquids' measured surface tensions), and were 0.76 J/m² too high on average, most of all on nitrides, SiC and diamond, and their differences were worse than predicting none (1.04 against 0.54 J/m²). The dipole is unchecked. Where two metals' barriers were calculated to differ by 0.65 eV or more, the measured difference was typically a third of that, so a ranking of metals is the calculation's, and may not hold in real contacts. The 25 electron barriers that were calculated at 0.6 eV or less, with 1.5 eV or more for holes, were 0.5 eV too low on average. About a fifth of the library was added after this comparison: most of its magnets, ordered alloys and semimetals, every crystal of over 24 atoms, and those with Pr, Nd or a noble gas. Eleven electron barriers with those metals, seven of them Cr's, were then 0.77 eV off, or 0.43 without Cr on BN, which was 2.2 eV too low. Three more were stopped unfinished.", "properties": {"electron barrier": {"bar": "missed, with an error in a change of substrate of 0.63 eV, against a bar of 0.40 and 1.31 for predicting no change", "least_change_taken_as_resolved": "0.65 eV"}, "hole barrier": {"bar": "missed, with an error in a change of substrate of 0.80 eV, against a bar of 0.40 and 1.71 for predicting no change", "least_change_taken_as_resolved": "0.8 eV"}}, "failed": {"a barrier's change between two metals on one substrate": "an error of 0.44 eV, against a bar of 0.40 and 0.38 for predicting no change", "work of separation": "an error in a change of 1.04 J/m², against a bar of 0.45 and 0.54 for predicting no change"}}, "known_limit": "Against measurements of liquid metals on crystals with a gap, this method's works of separation did worse than predicting no change. They are those of ideal, clean faces, and can be many times the measured ones, above all on diamond, SiC and nitrides. Where our DFT code holds a lanthanide's 4f shell in the core, it uses pslibrary's PAW files with an added f projector. That projector was set by agreement with VASP, so a repeat in VASP isn't wholly independent. Our DFT code often warns that a k-mesh, which is shifted off Γ, lacks the crystal's symmetry. For 107 bulk crystals with that warning, the HSE06 gaps were within 0.1 eV of VASP's. Its effect on the slabs is untested.", "warnings": ["The 4f electrons of Lu are held in the core, as for a trivalent atom, by pslibrary's PAW files with an added f projector that was set by agreement with VASP.", "Nothing tests how far the two crystals would react in time, or whether this interface could be grown. Other faces, endings or oxygen contents can give very different values."], "caution": "Some of these results are doubtful; see the notes after them.", "substrate": {"formula": "BaSe", "space_group": "Fm-3m", "lattice_lengths_A": [6.609, 6.609, 6.609], "face": "(100)", "cells_in_the_ending": 1, "outer_planes_before_relaxing": "BaSe, BaSe at 3.3 Å", "on_the_relaxed_bare_face": "each element's outermost atom lies at a depth of 0.0 Å for Se and 0.0 Å for Ba", "hse06_gap_eV": 2.67, "r2scan_rvv10_gap_without_spin_orbit_coupling_eV": 2.31, "spin_orbit_coupling_included": true, "bare_ionisation_energy_eV": 4.76, "bare_electron_affinity_eV": 2.1}, "film": {"formula": "Lu", "space_group": "P6_3/mmc", "lattice_lengths_A": [3.5, 3.5, 5.46], "face": "(10-11)", "cells_in_the_ending": 1, "outer_planes_before_relaxing": "Lu, Lu at 0.4 Å, Lu at 2.7 Å", "note": "The lattice lengths are the unstrained crystal's, and the bare levels the strained film's.", "bare_work_function_eV": 3.42}, "fit": "3 cells of Lu(10-11) on 3 of BaSe(100), with [2-1-1-3] along [001], in 65.5 Å² and 66 atoms; the film is strained by +2.8% and −2.8% in the plane and +0.2% along its normal", "values": {"electron_barrier_eV": 0.11, "hole_barrier_eV": 2.55, "work_of_separation_J_per_m2": 0.91, "shortest_distance_across_A": 2.86, "interface_dipole_eV": 1.21}, "standard_errors": {"electron_barrier_eV": 0.2, "hole_barrier_eV": 0.2, "interface_dipole_eV": 0.2}, "definitions": {"electron_barrier_eV": "The substrate's conduction edge less the Fermi level.", "hole_barrier_eV": "The Fermi level less the substrate's valence edge.", "work_of_separation_J_per_m2": "The energy to part the interface into two relaxed slabs, with the film still strained.", "shortest_distance_across_A": "The shortest distance between an atom of the substrate and one of the film.", "interface_dipole_eV": "How far joining raises the film's levels against the substrate's, from where a common vacuum level puts them.", "standard_errors": "Rough allowances for tied endings, a field in a slab, charge in r²SCAN's bands or a semimetal's gap on the k-mesh. They aren't statistical, and leave out the method's own error."}, "search": ["the learned potential PET-MAD, with D3's dispersion, relaxed 32 placings, and has a work of separation of 1.03 J/m² for this one", "BaSe ends, before relaxing and in one cell of its face, in BaSe, BaSe at 3.3 Å", "Lu ends, before relaxing and in one cell of its face, in Lu, Lu at 0.4 Å, Lu at 2.7 Å"], "other_endings": [], "bonding": "shortest distance across 2.86 Å (Lu–Se, the film's atom first); contacts within 1.17 times their covalent radii and 0.7 Å of both atoms' shortest: Lu–Se 7.6 per nm² at 2.86–3.17 Å, Lu–Ba 4.6 per nm² at 3.41–3.57 Å", "structure": {"cell_A": [[4.673, 4.673, 0.0], [-9.347, 4.673, 0.0], [0.0, 0.0, 43.2]], "symbols": "Ba Se Ba Se Ba Se Ba Se Ba Se Ba Se Ba Se Ba Se Ba Se Ba Se Ba Se Ba Se Ba Se Ba Se Ba Se Ba Se Ba Se Ba Se Lu Lu Lu Lu Lu Lu Lu Lu Lu Lu Lu Lu Lu Lu Lu Lu Lu Lu Lu Lu Lu Lu Lu Lu Lu Lu Lu Lu Lu Lu", "substrate_atoms": 36, "positions_from_the_learned_potential_A": [[-2.33, 7.01, 6.66], [-4.67, 4.68, 6.64], [-4.67, 4.68, 9.89], [-2.34, 7.02, 9.89], [-2.34, 7.01, 13.21], [-4.67, 4.67, 13.21], [-4.67, 4.67, 16.51], [-2.34, 7.01, 16.51], [-2.35, 6.95, 19.74], [-4.72, 4.66, 19.86], [-4.84, 4.56, 23.05], [-2.62, 6.9, 23.79], [2.34, 2.34, 6.66], [0.0, 0.01, 6.64], [0.0, 0.01, 9.89], [2.34, 2.34, 9.89], [2.34, 2.34, 13.21], [0.0, 0.0, 13.21], [0.0, 0.0, 16.51], [-7.01, 7.01, 16.51], [2.35, 2.38, 19.77], [-9.3, 4.67, 19.75], [0.11, 0.19, 22.86], [-6.79, 7.09, 23.4], [-2.33, 2.34, 6.66], [0.0, 4.68, 6.64], [0.0, 4.68, 9.89], [-2.34, 2.34, 9.89], [-2.34, 2.34, 13.21], [0.0, 4.67, 13.21], [0.0, 4.67, 16.51], [-2.34, 2.34, 16.51], [-2.35, 2.34, 19.78], [-0.01, 4.68, 19.93], [0.03, 4.66, 23.25], [-2.33, 2.36, 23.12], [-0.0, 6.43, 36.56], [-1.81, 3.56, 36.14], [-4.24, 4.09, 34.09], [-1.34, 5.81, 33.63], [-2.25, 3.24, 31.47], [-5.57, 3.4, 31.03], [-1.85, 5.58, 28.99], [-3.54, 2.6, 28.52], [-5.96, 3.04, 26.33], [-2.95, 4.88, 26.08], [-6.24, 4.87, 36.56], [-3.37, 6.68, 36.14], [-5.8, 7.2, 34.09], [-7.57, 4.25, 33.63], [-3.81, 6.36, 31.47], [-7.13, 6.51, 31.03], [-3.35, 8.62, 28.81], [-5.16, 5.67, 28.36], [-7.67, 6.25, 26.14], [-4.75, 7.85, 25.86], [1.55, 3.31, 36.56], [-0.25, 0.45, 36.14], [1.99, 5.64, 34.09], [0.22, 2.69, 33.63], [3.98, 4.8, 31.47], [0.66, 4.95, 31.03], [-0.25, 2.3, 28.92], [2.73, 4.04, 28.47], [0.2, 4.6, 26.83], [-1.74, 1.77, 25.86]], "relaxed_positions_A": [[-2.33, 7.01, 6.66], [-4.67, 4.68, 6.64], [-4.67, 4.68, 9.89], [-2.34, 7.02, 9.89], [-2.34, 7.01, 13.21], [-4.67, 4.67, 13.21], [-4.67, 4.67, 16.51], [-2.34, 7.01, 16.51], [-2.36, 6.97, 19.79], [-4.72, 4.67, 19.83], [-4.83, 4.52, 23.03], [-2.59, 6.88, 23.74], [2.34, 2.34, 6.66], [0.0, 0.01, 6.64], [0.0, 0.01, 9.89], [2.34, 2.34, 9.89], [2.34, 2.34, 13.21], [0.0, 0.0, 13.21], [0.0, 0.0, 16.51], [-7.01, 7.01, 16.51], [2.33, 2.37, 19.82], [-9.32, 4.69, 19.73], [0.0, 0.07, 22.85], [-6.89, 6.97, 23.23], [-2.33, 2.34, 6.66], [0.0, 4.68, 6.64], [0.0, 4.68, 9.89], [-2.34, 2.34, 9.89], [-2.34, 2.34, 13.21], [0.0, 4.67, 13.21], [0.0, 4.67, 16.51], [-2.34, 2.34, 16.51], [-2.34, 2.36, 19.82], [-0.01, 4.71, 19.88], [0.1, 4.66, 23.22], [-2.28, 2.4, 23.12], [-0.09, 6.39, 36.64], [-1.9, 3.53, 36.22], [-4.33, 4.05, 34.17], [-1.43, 5.77, 33.71], [-2.33, 3.21, 31.55], [-5.65, 3.36, 31.11], [-1.86, 5.58, 28.96], [-3.57, 2.59, 28.55], [-5.95, 3.04, 26.3], [-2.91, 4.82, 26.03], [-6.32, 4.84, 36.64], [-3.46, 6.64, 36.22], [-5.88, 7.17, 34.17], [-7.66, 4.22, 33.71], [-3.89, 6.32, 31.55], [-7.21, 6.48, 31.11], [-3.36, 8.63, 28.84], [-5.17, 5.67, 28.36], [-7.56, 6.29, 26.06], [-4.66, 7.92, 25.91], [1.47, 3.28, 36.64], [-0.34, 0.41, 36.22], [1.9, 5.61, 34.17], [0.13, 2.66, 33.71], [3.9, 4.77, 31.55], [0.58, 4.92, 31.11], [-0.28, 2.32, 28.88], [2.72, 4.05, 28.51], [0.26, 4.67, 26.73], [-1.65, 1.78, 25.84]], "largest_force_eV_per_A": 0.041}, "notes_on_the_results": {"warnings": ["The Fermi level has reached r²SCAN's own conduction band, whose carriers hold it back, so the barriers are less sure. The edges are read just behind the relaxed atoms."]}, "run_times": ["structure search with the learned potential PET-MAD and D3 (66 atoms): 64 s on 16 vCPUs (Intel Xeon).", "r²SCAN+rVV10 potentials and edges of a bulk crystal in our DFT code (2 atoms): 7 s on 16 vCPUs (Intel Xeon).", "HSE06 band edges of a bulk crystal in our DFT code (2 atoms): 6 s on 16 vCPUs (AMD EPYC).", "r²SCAN+rVV10 relaxation of a slab in our DFT code, 2 runs (30 to 66 atoms): 107 to 919 s each on 16 vCPUs (AMD EPYC).", "r²SCAN+rVV10 single point of a slab in our DFT code, 2 runs (30 to 66 atoms): 187 to 833 s each on 16 vCPUs (AMD EPYC, Intel Xeon).", "r²SCAN+rVV10 relaxation of a slab in our DFT code (36 atoms): 44 s on 16 vCPUs (Intel Xeon).", "r²SCAN+rVV10 single point of a slab in our DFT code (36 atoms): 58 s on 16 vCPUs (AMD EPYC)."]}